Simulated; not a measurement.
{"formula": "La7SbP5", "space_group": "Cmcm", "property": "Bader charges", "method": {"name": "r²SCAN+rVV10, with Bader's analysis of the density", "program": "our DFT code", "known_error": "In our tests on over 100 crystals, our DFT code's and VASP's mean charges of an element differed by 0.01 e in the median, and by about 0.3 e at most, in perchlorates, where our DFT code's match a calculation with all the electrons."}, "notes": ["Sites are numbered by element in the order of the structure's list, and are given only where an element's atoms differ by 0.05 e or more.", "A Bader charge is not an oxidation state: in a salt it's usually smaller, and in an alloy it also counts how the atoms share the space.", "Our own script averages the atoms' charges, and gives any maximum of the density on a bond between two like atoms of a non-metal or metalloid to those atoms.", "Electrons between the atoms, as in an electride, count as an atom's unless the density has a maximum there.", "The values leave out spin–orbit coupling.", "The remaining notes are on the crystal's structure and ground state.", "r²SCAN+rVV10 can give a metal moments that are too large, or that the real one lacks, and can choose the wrong order."], "caution": "The crystal's structure or ground state is in some doubt; see the notes after the results.", "values": {"mean_charges_e": {"La": 1.54, "Sb": -1.75, "P": -1.8}, "charges_of_unlike_sites_e": {"La1": 1.33, "La2": 1.62, "La3": 1.46, "La4": 1.65}, "mean_basin_volumes_Å3": {"La": 24.7, "Sb": 47.1, "P": 32.7}, "electrons_outside_the_atoms_per_formula_unit": 0.05}, "structure": {"cell": {"a": 4.306, "b": 14.073, "c": 25.362}, "sites": [["La", "4c", 0, 0.4696, 0.25], ["La", "8f", 0, 0.0897, 0.6043], ["La", "8f", 0, 0.1778, 0.1721], ["La", "8f", 0, 0.3635, 0.5345], ["Sb", "4c", 0, 0.7987, 0.25], ["P", "4a", 0, 0, 0], ["P", "8f", 0, 0.2731, 0.0729], ["P", "8f", 0, 0.455, 0.6433]], "relaxed_in": "r²SCAN+rVV10", "starting_structure": "a guess, made by putting other elements into another crystal's structure, and relaxing or resizing it with learned potentials"}, "ground_state": {"method": "r²SCAN+rVV10", "program": "our DFT code", "energy_above_hull_meV_per_atom": 0, "magnetic_order": "ferromagnetic", "kind_of_order_is_decided_in_this_method": false}, "notes_on_the_results": {"notes": ["The density has maxima away from the nuclei, whose 0.05 electrons per formula unit belong to no atom.", "The remaining notes are on the crystal's structure and ground state.", "The magnetic order is undecided, since a rougher run with opposed spins, which are slight within the atomic spheres, ended near or below parallel spins and wasn't followed up."]}, "run_times": {"this_property": ["Our DFT code, r²SCAN+rVV10 single point with Bader charges (26 atoms, 160 k-points, spin-polarised): 3.1 min on 16 vCPUs (AMD EPYC)."]}}